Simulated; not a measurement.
{"formula": "V6InGe", "space_group": "Pm-3", "property": "magnetocrystalline anisotropy and orbital moments", "method": {"name": "r²SCAN with spin–orbit coupling, in the projected form, by second variation, summed by tetrahedra, without the spins' canting", "program": "dft", "known_error": "On 20 ferromagnetic metals in our tests, given their measured structures and orders, it had the measured easy direction for 16 and the anisotropy constant within a factor of two for 10, but another order can reverse its sign. r²SCAN has no unique form for spins that can tilt. On 60 random magnets with small cells, in the DFT code but with smearing, older PAW data and coarser k-meshes, the spin–orbit part in its multicollinear form, which we trust less, differed from the projected form's by a median of 21%, and had the other sign for 6."}, "notes": ["The anisotropy is for 0 K, and includes the dipolar energy. We haven't tested the orbital moments against measurements.", "The remaining notes are on the crystal's structure and ground state.", "r²SCAN can give a metal moments that are too large, or that the real one lacks, and can choose the wrong order."], "caution": "The crystal's structure or ground state is in some doubt; see the notes after the results.", "values": {"anisotropy_constant_MJ_per_m3": -0.11, "anisotropy_energy_meV_per_magnetic_atom": -0.013, "easy_plane_at_right_angles_to": "[111]", "direction_is_clear_of_the_k_point_error": false, "orbital_moments_μB": {"spins along [111]": {"V": -0.02}, "spins along [2 −1 −1]": {"V": -0.022}}}, "structure": {"cell": {"a": 4.916}, "sites": [["V", "6f", 0.258, 0, 0.5], ["In", "1a", 0, 0, 0], ["Ge", "1b", 0.5, 0.5, 0.5]], "relaxed_in": "r²SCAN", "starting_structure": "a guess, made by putting other elements into another crystal's structure, and relaxing or resizing it with learned potentials"}, "ground_state": {"method": "r²SCAN", "program": "dft", "energy_above_hull_meV_per_atom": 67, "magnetic_order": "antiferromagnetic"}, "notes_on_the_results": {"notes": ["In the calculated order, spins are opposed in all of the V–V pairs at 2.38 Å and in all at 2.54 Å. The real crystal's pattern can be another.", "Spin–orbit coupling is added to the collinear state by second variation. In r²SCAN the spin moments within atomic spheres are V ±1.33 μB.", "The spins come out lying in the plane at right angles to [111]. Along [111] they cost 0.0133 meV per magnetic atom more, so K = −0.108 MJ/m³, to within about 0.067 from the k-points and how they are summed. K is too near its error, so which direction is easier isn't settled. The order has less symmetry than the crystal, and these directions are for one of its domains.", "In meV per magnetic atom, the energy along [2 −1 −1] less that along [111] is made of −0.0197 from spin–orbit coupling in second variation with smearing, −0.0013 from removing the smearing and +0.0076 from the dipolar fields between the atoms (without a sample's shape). Half the change in each element's spin–orbit energy is V −0.0258, In +0.0062, Ge +0.0003. That splits what two elements cause together equally between them, and would add up to the first part if second order were exact.", "Orbital moments are means over a site's atoms, projected on orthogonalised (Löwdin) atomic orbitals, in second variation, and positive where parallel to the atom's spin.", "The dipolar part is summed over the spin density of the run without spin–orbit coupling. It leaves out each atom's field on itself, taking an atom to be all the points that lie nearest to it. With touching spheres as the atoms, it would be +0.0077 meV per magnetic atom, in place of +0.0076.", "In its projected form, r²SCAN sees the spin density only along the direction that is being tested, so a tilt of the spins away from that direction has no exchange field. Symmetry lets the spins cant when they lie along some of these directions. The projected form leaves out the energy of that canting, which can exceed the whole anisotropy, and reverse its sign.", "The finest k-mesh has 3,456 points. The directions' energies are summed on it by tetrahedra, which have no smearing but converge more slowly with the k-mesh. The density, the spin and orbital moments and the elements' shares have a Gaussian smearing of 0.1 eV. The PAW data and the cutoff, of 429 eV, are the defaults of the DFT code.", "The remaining notes are on the crystal's structure and ground state.", "In its magnetic order, a distortion strains the crystal by up to 0.5% and shifts atoms by up to 0.05 Å, which is averaged out in the structure that is given."]}, "run_times": {"this_property": ["r²SCAN single point (8 atoms, 432 k-points, spin-polarised): 35 s on 4 vCPUs (Intel Xeon).", "NumPy and SciPy, dipolar sum over the spin density: 4 s on 4 vCPUs (Intel Xeon).", "r²SCAN single point with force-theorem magnetic anisotropy, continued from the converged state (8 atoms, 432 k-points, 3,456-point k-mesh for the non-self-consistent bands, spin-polarised): 7.5 min on 4 vCPUs (Intel Xeon).", "Together these used 33 vCPU-minutes."]}}